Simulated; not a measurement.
{"material": "F-43m ZnTe(110) on P6₃/mmc GaS(0001)", "family": "junctions of semiconductors and insulators", "design": {"substrate": "GaS", "film": "ZnTe", "fit": 1}, "method": "One abrupt interface between two stoichiometric slabs in vacuum, at 0 K, with the film strained to the substrate. Indices are on the axes of each space group's standard setting. Each crystal was relaxed beforehand in r²SCAN+rVV10 in VASP. The learned potential PET-MAD ranked its faces and endings, and with D3 chose the arrangement, and but for magnetic metals and some other magnets set the film's thinning and inner displacements and each slab's far face, which DFT holds as they are. r²SCAN+rVV10 in our DFT code (PAW, 480 eV, dipole correction) relaxed up to 6 Å on each side of the interface, and the same atoms of each slab alone, for up to three pairs of endings. The values are those of the pair with the highest work of separation less the cost of its two cuts, which is the potential's less what the bare slabs gain in DFT. Band edges are those of the unstrained bulk crystals in HSE06, plus any spin–orbit shift from r²SCAN in VASP, lined up by the atoms' potentials in each slab's middle, and followed to the interface along any field there.", "check_against_measurements": {"summary": "The valence offsets were compared with published measurements on 103 pairs, whatever face was measured, and the conduction offsets on 40, many of them derived from measured gaps. They were 0.91 and 0.93 eV off (root mean square). Half of the valence offsets were within 0.38 eV, but 19 missed by over 1 eV, and the worst by 3.9 eV. Sorted afterwards, those with a face that is said to be made neutral by a partly filled plane, or with a warning of a field, did no better than predicting no change, and those with a gap of over 6 eV were about 1.2 eV off. The work and the dipole are unchecked. About a fifth of the library was added after this comparison: most of its magnets, ordered alloys and semimetals, every crystal of over 24 atoms, and those with Pr, Nd or a noble gas.", "properties": {"valence offset": {"bar": "missed, with a mean error in a change of 0.92 eV, against a bar of 0.35 and 1.76 for predicting no change", "least_change_taken_as_resolved": "0.95 eV"}, "conduction offset": {"bar": "missed, with a mean error in a change of 0.70 eV, against a bar of 0.35 and 1.42 for predicting no change", "least_change_taken_as_resolved": "0.95 eV"}}}, "known_limit": "Our DFT code often warns that a k-mesh, which is shifted off Γ, lacks the crystal's symmetry. For 107 bulk crystals with that warning, the HSE06 gaps were within 0.1 eV of VASP's. Its effect on the slabs is untested.", "warnings": ["Nothing tests how far the two crystals would react in time, or whether this interface could be grown. Other faces, endings or oxygen contents can give very different values."], "substrate": {"formula": "GaS", "space_group": "P6_3/mmc", "lattice_lengths_A": [3.578, 3.578, 15.471], "face": "(0001)", "cells_in_the_ending": 1, "outer_planes_before_relaxing": "S, Ga at 1.1 Å", "on_the_relaxed_bare_face": "each element's outermost atom lies at a depth of 0.0 Å for S and 1.1 Å for Ga", "hse06_gap_eV": 2.28, "r2scan_rvv10_gap_without_spin_orbit_coupling_eV": 1.82, "spin_orbit_coupling_included": true, "bare_ionisation_energy_eV": 6.06, "bare_electron_affinity_eV": 3.79}, "film": {"formula": "ZnTe", "space_group": "F-43m", "lattice_lengths_A": [6.085, 6.085, 6.085], "face": "(110)", "cells_in_the_ending": 1, "outer_planes_before_relaxing": "ZnTe, ZnTe at 2.2 Å", "on_the_relaxed_bare_face": "each element's outermost atom lies at a depth of 0.0 Å for Te and 0.7 Å for Zn", "note": "The lattice lengths are the unstrained crystal's, and the bare levels the strained film's.", "hse06_gap_eV": 2.03, "r2scan_rvv10_gap_without_spin_orbit_coupling_eV": 1.83, "spin_orbit_coupling_included": true, "bare_ionisation_energy_eV": 5.38, "bare_electron_affinity_eV": 3.35}, "fit": "4 cells of ZnTe(110) on 10 of GaS(0001), with [001] along [1-100], in 110.9 Å² and 192 atoms; the film is strained by +4.0% and +1.8% in the plane and −1.5% along its normal", "values": {"valence_offset_eV": 0.71, "conduction_offset_eV": 0.47, "work_of_separation_J_per_m2": 0.17, "shortest_distance_across_A": 3.72, "interface_dipole_eV": 0.03, "alignment": "staggered (type II), with the lower conduction edge in GaS and the higher valence edge in ZnTe"}, "standard_errors": {}, "definitions": {"valence_offset_eV": "The film's valence edge less the substrate's.", "conduction_offset_eV": "The film's conduction edge less the substrate's.", "work_of_separation_J_per_m2": "The energy to part the interface into two relaxed slabs, with the film still strained.", "shortest_distance_across_A": "The shortest distance between an atom of the substrate and one of the film.", "interface_dipole_eV": "How far joining raises the film's levels against the substrate's, from where a common vacuum level puts them."}, "search": ["the learned potential PET-MAD, with D3's dispersion, relaxed 32 placings, and has a work of separation of 0.18 J/m² for this one", "GaS ends, before relaxing and in one cell of its face, in S, Ga at 1.1 Å", "ZnTe ends, before relaxing and in one cell of its face, in ZnTe, ZnTe at 2.2 Å"], "other_endings": [], "bonding": "shortest distance across 3.72 Å (Te–S, the film's atom first); contacts within 1.17 times their covalent radii and 0.7 Å of both atoms' shortest: none", "structure": {"cell_A": [[0.0, 6.198, 0.0], [-17.892, 0.0, 0.0], [0.0, 0.0, 53.76]], "symbols": "S Ga Ga S S Ga Ga S S Ga Ga S S Ga Ga S S Ga Ga S S Ga Ga S S Ga Ga S S Ga Ga S S Ga Ga S S Ga Ga S S Ga Ga S S Ga Ga S S Ga Ga S S Ga Ga S S Ga Ga S S Ga Ga S S Ga Ga S S Ga Ga S S Ga Ga S S Ga Ga S S Ga Ga S S Ga Ga S S Ga Ga S S Ga Ga S S Ga Ga S S Ga Ga S S Ga Ga S S Ga Ga S S Ga Ga S S Ga Ga S Zn Te Zn Te Zn Te Zn Te Zn Te Zn Te Zn Te Zn Te Zn Te Zn Te Zn Te Zn Te Zn Te Zn Te Zn Te Zn Te Zn Te Zn Te Zn Te Zn Te Zn Te Zn Te Zn Te Zn Te Zn Te Zn Te Zn Te Zn Te Zn Te Zn Te Zn Te Zn Te Zn Te Zn Te Zn Te Zn Te", "substrate_atoms": 120, "positions_from_the_learned_potential_A": [[-14.31, 2.07, 6.59], [-12.52, 1.04, 7.67], [-12.52, 1.03, 10.11], [-14.31, 2.07, 11.19], [-12.52, 1.03, 14.34], [-14.31, 2.07, 15.41], [-14.31, 2.07, 17.85], [-12.52, 1.03, 18.93], [-14.31, 2.07, 22.08], [-12.52, 1.03, 23.15], [-12.52, 1.04, 25.59], [-14.31, 2.08, 26.69], [-16.1, 5.17, 6.59], [-14.31, 4.13, 7.67], [-14.31, 4.13, 10.11], [-16.1, 5.16, 11.19], [-14.31, 4.13, 14.34], [-16.1, 5.16, 15.41], [-16.1, 5.16, 17.85], [-14.31, 4.13, 18.93], [-16.1, 5.16, 22.08], [-14.31, 4.13, 23.15], [-14.31, 4.13, 25.6], [-16.1, 5.19, 26.66], [-10.74, 2.07, 6.59], [-8.95, 1.04, 7.67], [-8.94, 1.03, 10.11], [-10.74, 2.07, 11.19], [-8.95, 1.03, 14.34], [-10.74, 2.07, 15.41], [-10.74, 2.07, 17.85], [-8.95, 1.03, 18.93], [-10.74, 2.07, 22.08], [-8.95, 1.03, 23.15], [-8.95, 1.01, 25.58], [-10.72, 2.05, 26.67], [-12.52, 5.17, 6.59], [-10.74, 4.13, 7.67], [-10.73, 4.13, 10.11], [-12.52, 5.16, 11.19], [-10.74, 4.13, 14.34], [-12.52, 5.16, 15.41], [-12.52, 5.16, 17.85], [-10.74, 4.13, 18.93], [-12.52, 5.16, 22.08], [-10.73, 4.13, 23.16], [-10.74, 4.12, 25.61], [-12.53, 5.18, 26.68], [-7.16, 2.07, 6.59], [-5.37, 1.04, 7.67], [-5.37, 1.03, 10.11], [-7.16, 2.07, 11.19], [-5.37, 1.03, 14.34], [-7.16, 2.07, 15.41], [-7.16, 2.07, 17.85], [-5.37, 1.03, 18.93], [-7.16, 2.07, 22.08], [-5.37, 1.03, 23.15], [-5.36, 1.01, 25.58], [-7.16, 2.03, 26.65], [-8.95, 5.17, 6.59], [-7.16, 4.13, 7.67], [-7.15, 4.13, 10.11], [-8.95, 5.16, 11.19], [-7.16, 4.13, 14.34], [-8.95, 5.16, 15.41], [-8.95, 5.16, 17.85], [-7.16, 4.13, 18.93], [-8.95, 5.16, 22.08], [-7.16, 4.13, 23.16], [-7.16, 4.12, 25.62], [-8.95, 5.15, 26.7], [-3.58, 2.07, 6.59], [-1.79, 1.04, 7.67], [-1.79, 1.03, 10.11], [-3.58, 2.07, 11.19], [-1.79, 1.03, 14.34], [-3.58, 2.07, 15.41], [-3.58, 2.07, 17.85], [-1.79, 1.03, 18.93], [-3.58, 2.07, 22.08], [-1.79, 1.03, 23.15], [-1.78, 1.04, 25.59], [-3.59, 2.05, 26.67], [-5.37, 5.17, 6.59], [-3.58, 4.13, 7.67], [-3.58, 4.13, 10.11], [-5.37, 5.16, 11.19], [-3.58, 4.13, 14.34], [-5.37, 5.16, 15.41], [-5.37, 5.16, 17.85], [-3.58, 4.13, 18.93], [-5.37, 5.16, 22.08], [-3.58, 4.13, 23.16], [-3.57, 4.12, 25.61], [-5.36, 5.15, 26.69], [-17.89, 2.07, 6.59], [-16.1, 1.04, 7.67], [-16.1, 1.03, 10.11], [0.0, 2.07, 11.19], [-16.1, 1.03, 14.34], [0.0, 2.07, 15.41], [0.0, 2.07, 17.85], [-16.1, 1.03, 18.93], [0.0, 2.07, 22.08], [-16.1, 1.04, 23.15], [-16.1, 1.06, 25.6], [-0.0, 2.08, 26.69], [-1.79, 5.17, 6.59], [-0.0, 4.13, 7.67], [-17.89, 4.13, 10.11], [-1.79, 5.16, 11.19], [0.0, 4.13, 14.34], [-1.79, 5.16, 15.41], [-1.79, 5.16, 17.85], [0.0, 4.13, 18.93], [-1.79, 5.16, 22.08], [-0.0, 4.13, 23.15], [-17.89, 4.13, 25.6], [-1.78, 5.18, 26.67], [-4.86, 4.78, 46.49], [-7.1, 3.6, 47.17], [-7.1, 2.15, 44.97], [-4.86, 0.65, 44.91], [-4.86, 5.24, 42.78], [-7.1, 3.73, 42.82], [-7.1, 2.15, 40.69], [-4.86, 0.65, 40.69], [-4.86, 5.25, 38.57], [-7.1, 3.74, 38.57], [-7.1, 2.15, 36.45], [-4.86, 0.65, 36.45], [-4.86, 5.24, 34.35], [-7.1, 3.73, 34.33], [-7.1, 2.16, 32.17], [-4.86, 0.66, 32.23], [-4.86, 4.8, 30.64], [-7.1, 3.64, 30.0], [-9.34, 4.78, 46.49], [-11.57, 3.6, 47.17], [-11.57, 2.15, 44.97], [-9.34, 0.65, 44.91], [-9.33, 5.24, 42.78], [-11.57, 3.73, 42.82], [-11.57, 2.15, 40.69], [-9.33, 0.65, 40.69], [-9.33, 5.25, 38.57], [-11.57, 3.74, 38.57], [-11.57, 2.15, 36.45], [-9.33, 0.65, 36.45], [-9.33, 5.24, 34.35], [-11.57, 3.73, 34.33], [-11.57, 2.15, 32.17], [-9.34, 0.66, 32.23], [-9.35, 4.81, 30.63], [-11.58, 3.62, 29.99], [-13.81, 4.78, 46.49], [-16.04, 3.6, 47.17], [-16.04, 2.15, 44.97], [-13.81, 0.65, 44.91], [-13.8, 5.24, 42.78], [-16.04, 3.73, 42.82], [-16.04, 2.15, 40.69], [-13.81, 0.65, 40.69], [-13.81, 5.25, 38.57], [-16.04, 3.74, 38.57], [-16.04, 2.15, 36.45], [-13.81, 0.65, 36.45], [-13.8, 5.24, 34.35], [-16.04, 3.73, 34.33], [-16.04, 2.15, 32.17], [-13.81, 0.65, 32.23], [-13.82, 4.79, 30.64], [-16.05, 3.6, 29.97], [-0.39, 4.78, 46.49], [-2.62, 3.6, 47.17], [-2.62, 2.15, 44.97], [-0.39, 0.65, 44.91], [-0.38, 5.24, 42.78], [-2.62, 3.73, 42.82], [-2.62, 2.15, 40.69], [-0.39, 0.65, 40.69], [-0.39, 5.25, 38.57], [-2.62, 3.74, 38.57], [-2.62, 2.15, 36.45], [-0.39, 0.65, 36.45], [-0.38, 5.24, 34.35], [-2.62, 3.73, 34.33], [-2.63, 2.15, 32.17], [-0.39, 0.65, 32.23], [-0.38, 4.79, 30.65], [-2.62, 3.62, 29.99]], "relaxed_positions_A": [[-14.31, 2.07, 6.59], [-12.52, 1.04, 7.67], [-12.52, 1.03, 10.11], [-14.31, 2.07, 11.19], [-12.52, 1.03, 14.34], [-14.31, 2.07, 15.41], [-14.31, 2.07, 17.85], [-12.52, 1.03, 18.93], [-14.31, 2.07, 22.08], [-12.53, 1.03, 23.15], [-12.53, 1.04, 25.58], [-14.31, 2.07, 26.67], [-16.1, 5.17, 6.59], [-14.31, 4.13, 7.67], [-14.31, 4.13, 10.11], [-16.1, 5.16, 11.19], [-14.31, 4.13, 14.34], [-16.1, 5.16, 15.41], [-16.1, 5.16, 17.85], [-14.31, 4.13, 18.93], [-16.1, 5.16, 22.08], [-14.31, 4.13, 23.15], [-14.31, 4.13, 25.59], [-16.1, 5.19, 26.64], [-10.74, 2.07, 6.59], [-8.95, 1.04, 7.67], [-8.94, 1.03, 10.11], [-10.74, 2.07, 11.19], [-8.95, 1.03, 14.34], [-10.74, 2.07, 15.41], [-10.74, 2.07, 17.85], [-8.95, 1.03, 18.93], [-10.74, 2.07, 22.08], [-8.95, 1.03, 23.14], [-8.95, 1.01, 25.57], [-10.72, 2.05, 26.65], [-12.52, 5.17, 6.59], [-10.74, 4.13, 7.67], [-10.73, 4.13, 10.11], [-12.52, 5.16, 11.19], [-10.74, 4.13, 14.34], [-12.52, 5.16, 15.41], [-12.52, 5.16, 17.85], [-10.74, 4.13, 18.93], [-12.52, 5.16, 22.08], [-10.74, 4.13, 23.15], [-10.74, 4.12, 25.6], [-12.53, 5.18, 26.66], [-7.16, 2.07, 6.59], [-5.37, 1.04, 7.67], [-5.37, 1.03, 10.11], [-7.16, 2.07, 11.19], [-5.37, 1.03, 14.34], [-7.16, 2.07, 15.41], [-7.16, 2.07, 17.85], [-5.37, 1.03, 18.93], [-7.16, 2.07, 22.08], [-5.37, 1.03, 23.14], [-5.36, 1.02, 25.57], [-7.16, 2.03, 26.63], [-8.95, 5.17, 6.59], [-7.16, 4.13, 7.67], [-7.15, 4.13, 10.11], [-8.95, 5.16, 11.19], [-7.16, 4.13, 14.34], [-8.95, 5.16, 15.41], [-8.95, 5.16, 17.85], [-7.16, 4.13, 18.93], [-8.95, 5.16, 22.08], [-7.16, 4.13, 23.16], [-7.16, 4.12, 25.6], [-8.95, 5.16, 26.68], [-3.58, 2.07, 6.59], [-1.79, 1.04, 7.67], [-1.79, 1.03, 10.11], [-3.58, 2.07, 11.19], [-1.79, 1.03, 14.34], [-3.58, 2.07, 15.41], [-3.58, 2.07, 17.85], [-1.79, 1.03, 18.93], [-3.58, 2.07, 22.08], [-1.79, 1.03, 23.15], [-1.78, 1.04, 25.58], [-3.59, 2.05, 26.65], [-5.37, 5.17, 6.59], [-3.58, 4.13, 7.67], [-3.58, 4.13, 10.11], [-5.37, 5.16, 11.19], [-3.58, 4.13, 14.34], [-5.37, 5.16, 15.41], [-5.37, 5.16, 17.85], [-3.58, 4.13, 18.93], [-5.37, 5.16, 22.08], [-3.58, 4.13, 23.15], [-3.58, 4.13, 25.6], [-5.36, 5.16, 26.67], [-17.89, 2.07, 6.59], [-16.1, 1.04, 7.67], [-16.1, 1.03, 10.11], [0.0, 2.07, 11.19], [-16.1, 1.03, 14.34], [0.0, 2.07, 15.41], [0.0, 2.07, 17.85], [-16.1, 1.03, 18.93], [0.0, 2.07, 22.08], [-16.1, 1.04, 23.15], [-16.1, 1.06, 25.58], [-0.0, 2.07, 26.67], [-1.79, 5.17, 6.59], [-0.0, 4.13, 7.67], [-17.89, 4.13, 10.11], [-1.79, 5.16, 11.19], [0.0, 4.13, 14.34], [-1.79, 5.16, 15.41], [-1.79, 5.16, 17.85], [0.0, 4.13, 18.93], [-1.79, 5.16, 22.08], [0.0, 4.13, 23.15], [-17.89, 4.13, 25.59], [-1.78, 5.18, 26.65], [-4.86, 4.77, 46.5], [-7.1, 3.59, 47.19], [-7.1, 2.14, 44.99], [-4.86, 0.64, 44.93], [-4.86, 5.23, 42.8], [-7.1, 3.73, 42.84], [-7.1, 2.14, 40.71], [-4.86, 0.64, 40.71], [-4.86, 5.24, 38.59], [-7.1, 3.74, 38.59], [-7.1, 2.14, 36.47], [-4.86, 0.64, 36.47], [-4.86, 5.24, 34.37], [-7.1, 3.73, 34.35], [-7.1, 2.16, 32.18], [-4.86, 0.66, 32.25], [-4.85, 4.81, 30.66], [-7.1, 3.64, 30.02], [-9.34, 4.77, 46.5], [-11.57, 3.59, 47.19], [-11.57, 2.14, 44.99], [-9.34, 0.64, 44.93], [-9.33, 5.23, 42.8], [-11.57, 3.73, 42.84], [-11.57, 2.14, 40.71], [-9.33, 0.64, 40.71], [-9.33, 5.24, 38.59], [-11.57, 3.74, 38.59], [-11.57, 2.14, 36.47], [-9.33, 0.64, 36.47], [-9.33, 5.24, 34.37], [-11.57, 3.73, 34.35], [-11.57, 2.16, 32.19], [-9.34, 0.66, 32.25], [-9.34, 4.81, 30.65], [-11.58, 3.62, 30.01], [-13.81, 4.77, 46.5], [-16.04, 3.59, 47.19], [-16.04, 2.14, 44.99], [-13.81, 0.64, 44.93], [-13.8, 5.23, 42.8], [-16.04, 3.73, 42.84], [-16.04, 2.14, 40.71], [-13.81, 0.64, 40.71], [-13.81, 5.24, 38.59], [-16.04, 3.74, 38.59], [-16.04, 2.14, 36.47], [-13.81, 0.64, 36.47], [-13.81, 5.23, 34.37], [-16.04, 3.73, 34.35], [-16.04, 2.15, 32.19], [-13.81, 0.65, 32.25], [-13.82, 4.8, 30.66], [-16.05, 3.6, 30.01], [-0.39, 4.77, 46.5], [-2.63, 3.59, 47.19], [-2.63, 2.14, 44.99], [-0.39, 0.64, 44.93], [-0.39, 5.23, 42.8], [-2.62, 3.73, 42.84], [-2.62, 2.14, 40.71], [-0.39, 0.64, 40.71], [-0.39, 5.24, 38.59], [-2.62, 3.74, 38.59], [-2.62, 2.14, 36.47], [-0.39, 0.64, 36.47], [-0.39, 5.23, 34.37], [-2.62, 3.73, 34.35], [-2.63, 2.16, 32.19], [-0.39, 0.65, 32.25], [-0.38, 4.8, 30.66], [-2.62, 3.62, 30.01]], "largest_force_eV_per_A": 0.017}, "run_times": ["structure search with the learned potential PET-MAD and D3 (192 atoms): 351 s on 16 vCPUs (AMD EPYC).", "r²SCAN+rVV10 potentials and edges of a bulk crystal in our DFT code, 2 runs (2 to 8 atoms): 4 to 5 s each on 16 vCPUs (AMD EPYC).", "HSE06 band edges of a bulk crystal in our DFT code, 2 runs (2 to 8 atoms): 5 to 26 s each on 16 vCPUs (AMD EPYC, Intel Xeon).", "r²SCAN+rVV10 relaxation of a slab in our DFT code, 3 runs (72 to 192 atoms): 63 to 798 s each on 16 vCPUs (AMD EPYC, Intel Xeon).", "r²SCAN+rVV10 single point of a slab in our DFT code, 3 runs (72 to 192 atoms): 94 to 1,055 s each on 16 vCPUs (Intel Xeon)."]}